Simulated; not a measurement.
{"formula": "CaBiO(PO4)", "space_group": "P-1", "property": "band gap", "method": {"name": "HSE06, without phonons or spin–orbit coupling, but for the values that name the coupling", "program": "dft", "known_error": "In our tests on 56 compounds of Tl, Pb or Bi, HSE06 without spin–orbit coupling missed the measured gap by 0.5 eV on average, and was usually too wide."}, "notes": ["HSE06's band edges were sought on its k-mesh, at points where the ground state's bands lie at or near their edges, and where its own levels pointed to a narrower gap. So a place that symmetry doesn't fix is usually taken from those bands, and is only rough.", "The change that spin–orbit coupling makes to the gap is from HSE06 made self-consistent with it.", "In our tests on 16 gaps under 4 eV, HSE06 with the coupling was 0.2 eV narrower than measured on average, and it can be 1 eV narrower in an ionic crystal.", "Coordinates of k are in the reciprocal axes of the conventional cell."], "structure": {"cell": {"a": 5.569, "b": 6.676, "c": 6.923, "alpha": 106.25, "beta": 108.14, "gamma": 101.09}, "sites": [["Ca", "2i", 0.1677, 0.1047, 0.3208], ["Bi", "2i", 0.3918, 0.7286, 0.9488], ["P", "2i", 0.2009, 0.6671, 0.3808], ["O", "2i", 0.0202, 0.2307, 0.6075], ["O", "2i", 0.0869, 0.4234, 0.2302], ["O", "2i", 0.2484, 0.9991, 0.9628], ["O", "2i", 0.3775, 0.8036, 0.2984], ["O", "2i", 0.39, 0.6886, 0.6078]], "relaxed_in": "r²SCAN", "starting_structure": "a guess, made by putting other elements into another crystal's structure, and relaxing or resizing it with learned potentials"}, "values": {"band_gap_eV": 4.79, "gap_type": "indirect", "valence_top_at": "zone-boundary point k = (0.5, 0, −0.5)", "conduction_bottom_at": "near k = (0.4, 0.28, −0.31)", "least_direct_gap_eV": 4.95, "least_direct_gap_at": "near k = (0.48, 0.19, −0.47)", "band_gap_with_spin_orbit_eV": 4.47, "least_direct_gap_with_spin_orbit_eV": 4.54}, "ground_state": {"method": "r²SCAN", "program": "dft", "energy_above_hull_meV_per_atom": 0, "band_gap_eV": 4.12, "band_gap_with_spin_orbit_eV": 3.78, "magnetic_order": "none"}, "run_times": {"this_property": ["HSE06 single point with band energies, 2 runs (16 atoms): 14 s (18 k-points, bands at 4 k-points) and 21 s (36 k-points, bands at 8 k-points) on 16 vCPUs (AMD EPYC).", "HSE06+SOC single point with band energies (16 atoms, 18 k-points, bands at 4 k-points): 1.7 min on 16 vCPUs (AMD EPYC).", "Together these used 37 vCPU-minutes."]}}